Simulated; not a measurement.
{"formula": "Ta3Se4", "space_group": "C2/m", "property": "plasma frequency and Fermi velocity", "method": {"name": "r²SCAN", "program": "The DFT code and BoltzTraP2 26.3.1", "known_error": "In our tests on 28 metals, its plasma frequencies missed the measured ones by 13% in the median and were mostly too high, most of all in the magnets Fe and FeSn, at 1.7 and 2.6 times the measured."}, "notes": ["BoltzTraP2 interpolated the bands from 1145 irreducible k-points. The sums over the Fermi surface are at 300 K, without spin–orbit coupling, averaged over magnetic domains. The plasma frequency is Drude's, unscreened. All electrons are taken to have one mean free path λ, which isn't calculated. Correlations that make electrons heavier are left out.", "These are the figures of the magnetic order that is given, and can change much with that order.", "The remaining notes are on the crystal's structure and ground state.", "The magnetic orders were compared without spin–orbit coupling, which is strong on Ta, and can change which is lowest."], "caution": "The crystal's structure or ground state is in some doubt; see the notes after the results.", "structure": {"cell": {"a": 14.132, "b": 3.401, "c": 6.351, "beta": 114.28}, "sites": [["Ta", "2a", 0, 0, 0], ["Ta", "4i", 0.2563, 0, 0.3282], ["Se", "4i", 0.1018, 0, 0.4455], ["Se", "4i", 0.3615, 0, 0.0271]], "relaxed_in": "r²SCAN", "starting_structure": "a guess, made by putting other elements into another crystal's structure, and relaxing or resizing it with learned potentials"}, "values": {"plasma_frequency_eV": 2.28, "rms_fermi_velocity_1e5_m_per_s": 3.05, "resistivity_times_mean_free_path_1e-16_ohm_m2": 31.0, "lowest_plasma_frequency_eV": 1.59, "highest_plasma_frequency_eV": 2.93, "resistivity_times_mean_free_path_along_best_axis_1e-16_ohm_m2": 19.3, "resistivity_times_mean_free_path_along_worst_axis_1e-16_ohm_m2": 55.5}, "ground_state": {"method": "r²SCAN", "program": "dft", "energy_above_hull_meV_per_atom": 75, "magnetic_order": "antiferromagnetic"}, "notes_on_the_results": {"notes": ["The plasma frequency is 2.93 eV along b, 2.11 at 28° from the normal to the ab plane and 1.59 at 9° from [10−1], with a root mean square of 2.28. On their own k-mesh, these sums have 0.42 states per eV and atom at the Fermi level.", "The resistivity times λ is 19.3 × 10⁻¹⁶ Ω m² along b, 37.0 at 24° from the normal to the ab plane and 55.5 at 5° from [10−1], with a harmonic mean of 31.0.", "The remaining notes are on the crystal's structure and ground state.", "The crystal lies 75 meV per atom above another structure of this formula, one built by analogy with a form of Nb₃Se₄, in space group P6_3/m.", "Only some starts reach its moments, and DFT often gives such a metal moments that the real one lacks, so this one's may not be real."]}, "run_times": {"this_property": ["r²SCAN single point with band energies, 6 runs (14 atoms, 432 k-points, spin-polarised): from 69 s (bands at 406 k-points) to 1.7 min (bands at 573 k-points) on 16 vCPUs (AMD EPYC), summing to 8.4 min.", "BoltzTraP2, band interpolation and Boltzmann transport, 3 runs (14 atoms): from 3 s (10 bands, 170 irreducible k-points) to 7 s (12 bands, 1,145 irreducible k-points) on 4 vCPUs (AMD EPYC), summing to 14 s.", "Together these used 2.2 vCPU-hours."]}}